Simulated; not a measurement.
{"property": "nucleation of a metal on a surface: a small cluster, flat against heaped", "metal": "W", "atoms": 2, "substrate": "α-cristobalite SiO₂(101) with 4.9 Si–CH₃ per nm²", "series": ["W clusters on α-cristobalite SiO₂(101) with 4.9 Si–CH₃ per nm², by the number of atoms", "Clusters of 2 atoms on α-cristobalite SiO₂(101) with 4.9 Si–CH₃ per nm², by the metal", "Clusters of 2 W atoms, by the substrate"], "slab": "The slab was cut from the bulk crystal, with two sheets of tetrahedra. Its lowest layers are held at the bulk's places, and their cut bonds are capped with H. Its top was annealed with the learned potential PET-MAD-S 1.6, and r²SCAN+rVV10 then chose among several forms. Its cell has 128 atoms.", "method": "Plane-wave PAW DFT, with a dipole correction, a 2×2 k-mesh and 0.03 eV of Gaussian smearing, from which the energies are extrapolated to none. r²SCAN+rVV10 (cutoff 570 eV) chose the structures. PBEsol (510 eV) and rev-vdW-DF2 (510 eV) relaxed those again wherever they give a value, with no wider search. All are on r²SCAN+rVV10's lattice. HSE06+D3(BJ) (510 eV) gives single points on r²SCAN+rVV10's structures. In the DFT code each final energy had a search for lower electronic states with collinear spins, which doesn't try every magnetic order. There is no spin–orbit, zero-point or thermal term, and no vibrations were calculated. The free atom is in each method's lowest state, which needn't be the real atom's.", "search": "The learned potentials PET-MAD-S v1.6.0 and PET-OMat-S v1.0.0 (with D3) and a third one relaxed 406 random, grown and altered starts, some of them as deep as the lone adatom, and any that split or came within 4.3 Å of its periodic image was dropped. r²SCAN+rVV10 at 450 eV on a 1×1 k-mesh shifted off Γ began to relax 25 of their low structures, and went on with 13, of which 5 had the full settings. A potential also chose some of the relaxations' steps, but every structure here ends on DFT's own forces (at most 0.06 eV/Å, or 0.08 in the other relaxed methods).", "definitions": "A cluster is heaped if an atom sits on top of others, or stands over 1.2 Å above one and clearly further from the slab, so an upright one counts. Any other is called flat, and can be tilted, puckered or even three-dimensional. Either may be a saddle. One under which a bond of the slab has parted counts apart, as reacted. Reactions, alloying and defects weren't searched for. But for their difference, the energies are of the lower of flat and heaped, and a positive binding is a gain.", "known_errors": "This method missed our own marks against measurements. In r²SCAN+rVV10, dimers' binding on metals had a median error of 47% (0.09 eV; always guessing the measured median gives 34%), too strong in 6 of 14, with the right sign in 10 of 11 changes over 0.1 eV. Lone atoms' binding, nearly all on metals, had a median error of 26% (0.53 eV; always guessing the measured median gives 15%), too strong in 21 of 26, with the right sign in 48 of 62 changes over 0.1 eV. Whether the flat cluster of six is the lower gave the observed wetting in 50 of 59 pairs, and wrongly said 'wets' in 9 and 'does not wet' in 0, while guessing that metals alone are wetted gets 50. No nitride, silica or passivated face was among these. A search of twice the effort from another seed, on 25 random pairs of this sort, ended over 0.1 eV lower for 8 of 129 structures and as much higher for 1 (by at most 1.2 eV, or 11% of that one's binding against free atoms). It found 6 forms that the first hadn't, and missed 3. With a denser mesh (and a metal one layer thicker) or a wider sheet, the binding per atom of 12 clusters of four against free atoms moved by at most 0.09 eV (2%). Heaped less flat moved by at most 0.11 eV (10% of its mean size), but for one case whose new search missed the lowest heap, by 2.0 eV.", "doubts": ["Some of these results are doubtful; see the notes after them."], "energies_eV": {"heaped less flat, for the whole cluster (positive if flat is lower)": {"r²SCAN+rVV10": -0.09, "PBEsol": -0.21, "rev-vdW-DF2": -0.13, "HSE06+D3(BJ)": -0.09}, "binding per atom, against lone adatoms": {"r²SCAN+rVV10": 1.91, "PBEsol": 2.8, "rev-vdW-DF2": 2.61, "HSE06+D3(BJ)": 1.72}, "binding of the last atom, against a lone adatom": {"r²SCAN+rVV10": 3.83, "PBEsol": 5.6, "rev-vdW-DF2": 5.22, "HSE06+D3(BJ)": 3.44}, "energy per atom over the bulk metal": {"r²SCAN+rVV10": 6.11, "PBEsol": 6.12, "rev-vdW-DF2": 5.82}, "binding per atom, against free atoms": {"r²SCAN+rVV10": 2.24, "PBEsol": 3.02, "rev-vdW-DF2": 2.91, "HSE06+D3(BJ)": 2.16}}, "agreement_on_the_sign": {"heaped less flat, for the whole cluster (positive if flat is lower)": "all 4 methods agree", "binding per atom, against lone adatoms": "all 4 methods agree"}, "reacted_over_the_lowest_intact_in_r²SCAN+rVV10_eV": -0.8, "structures_in_r²SCAN+rVV10": {"surface_cell_ang": [[12.86, 0.0], [-2.05, 12.69]], "flat": {"shape": "a line", "raised_atoms": 0, "distances_between_neighbours_ang": [2.11], "each_atom's_nearest_in_the_slab_ang": ["H 2.40, O 2.48", "H 2.49"], "heights_over_the_clean_slab's_highest_atom_but_H_ang": [0.72, 1.45], "largest_move_of_a_slab_atom_but_H_ang": 0.27, "bader_charge_e": 0.12, "atoms'_Hirshfeld_moments_muB": [2.4, -2.5], "moment_of_the_cell_muB": 0.0, "highest_filled_and_lowest_empty_level_on_the_mesh_from_the_vacuum_eV": [-3.73, -2.33], "binding_within_the_cluster_lifted_off_and_frozen_eV": 3.79, "binding_of_that_frozen_cluster_to_the_slab_eV": 0.61, "distance_to_its_periodic_image_ang": 11.2, "atoms_from_its_middle_ang": ["W 0.60 -0.79 -0.37", "W -0.60 0.79 0.37"], "nearest_slab_atoms_ang": ["H -1.04 -2.54 -0.36", "O 0.65 -1.39 -2.77", "H 1.00 2.24 -0.87", "C -0.83 -3.21 -1.20", "H 0.06 -3.80 -0.97", "Si -0.66 -2.39 -2.85", "H -3.53 -0.25 -0.77", "H -0.09 3.53 -1.45", "C 0.86 3.03 -1.63"]}, "heaped": {"shape": "a line", "raised_atoms": 1, "distances_between_neighbours_ang": [2.11], "each_atom's_nearest_in_the_slab_ang": ["H 3.31", "O 2.51, H 2.58, H 2.65, H 2.78"], "heights_over_the_clean_slab's_highest_atom_but_H_ang": [2.43, 0.46], "largest_move_of_a_slab_atom_but_H_ang": 0.14, "bader_charge_e": 0.09, "atoms'_Hirshfeld_moments_muB": [2.5, -2.2], "moment_of_the_cell_muB": 0.0, "highest_filled_and_lowest_empty_level_on_the_mesh_from_the_vacuum_eV": [-3.72, -1.9], "binding_within_the_cluster_lifted_off_and_frozen_eV": 3.79, "binding_of_that_frozen_cluster_to_the_slab_eV": 0.7, "distance_to_its_periodic_image_ang": 12.2, "atoms_from_its_middle_ang": ["W -0.38 0.01 0.98", "W 0.38 -0.01 -0.98"], "nearest_slab_atoms_ang": ["O -0.54 -0.95 -3.12", "H 2.63 0.93 -1.84", "H 2.91 -0.74 -1.28", "H -0.70 2.54 -1.24", "C 3.29 0.06 -1.93", "O 0.52 1.35 -3.75", "Si 0.39 -0.19 -4.24", "H -2.42 -1.92 -0.77"]}, "reacted": {"shape": "a line", "distances_between_neighbours_ang": [2.16], "each_atom's_nearest_in_the_slab_ang": ["H 1.87, O 2.27", "H 1.82, C 2.22, O 2.44"], "heights_over_the_clean_slab's_highest_atom_but_H_ang": [0.3, 0.1], "slab_bonds_parted": {"C–H": 1}, "largest_move_of_a_slab_atom_but_H_ang": 0.61, "bader_charge_e": 1.06, "atoms'_Hirshfeld_moments_muB": [-1.7, 1.6], "moment_of_the_cell_muB": 0.0, "highest_filled_and_lowest_empty_level_on_the_mesh_from_the_vacuum_eV": [-3.11, -2.09], "distance_to_its_periodic_image_ang": 10.9, "atoms_from_its_middle_ang": ["W -1.00 0.40 0.10", "W 1.00 -0.40 -0.10"], "nearest_slab_atoms_ang": ["H 0.32 0.31 1.43", "C 2.18 1.40 -0.69", "O -2.03 0.79 -1.88", "O 1.51 -1.97 -1.89", "H -2.92 -1.35 0.10", "H 1.81 2.27 -0.15", "H 3.26 1.31 -0.54", "H -0.02 -3.18 0.51", "C -3.78 -0.83 -0.34", "Si 1.93 1.33 -2.47", "H -4.12 -0.07 0.38", "Si -3.43 -0.12 -2.00", "O 0.40 1.00 -2.99", "Si -1.08 1.63 -2.98", "Si 0.33 -3.17 -1.92"]}}, "states_in_HSE06+D3(BJ)": {"flat": {"moment_of_the_cell_muB": 0.0, "highest_filled_and_lowest_empty_level_on_the_mesh_from_the_vacuum_eV": [-4.15, -2.19]}, "heaped": {"moment_of_the_cell_muB": 0.0, "highest_filled_and_lowest_empty_level_on_the_mesh_from_the_vacuum_eV": [-4.16, -1.79]}, "clean slab": {"band_edges_from_the_vacuum_on_a_2x2_mesh_through_Gamma_eV": [-8.12, -0.72]}, "D3's_part_of_heaped_less_flat_which_can_jump_with_coordination_eV": 0.1}, "lone_adatom": {"binding_against_the_free_atom_eV": {"r²SCAN+rVV10": 0.33, "PBEsol": 0.22, "rev-vdW-DF2": 0.3, "HSE06+D3(BJ)": 0.44}, "in_r²SCAN+rVV10": {"each_atom's_nearest_in_the_slab_ang": ["H 2.65, H 2.71, H 2.77"], "heights_over_the_clean_slab's_highest_atom_but_H_ang": [0.66], "largest_move_of_a_slab_atom_but_H_ang": 0.15, "bader_charge_e": 0.11, "atoms'_Hirshfeld_moments_muB": [5.5], "moment_of_the_cell_muB": 6.0, "highest_filled_and_lowest_empty_level_on_the_mesh_from_the_vacuum_eV": [-4.01, -1.72]}}, "free_atom's_unpaired_electrons": {"r²SCAN+rVV10": 6.0, "PBEsol": 6.0, "rev-vdW-DF2": 6.0, "HSE06+D3(BJ)": 6.0}, "bulk_metal_cohesive_energy_eV": {"r²SCAN+rVV10": 8.35, "PBEsol": 9.14, "rev-vdW-DF2": 8.73}, "clean_slab_in_r²SCAN+rVV10": {"band_edges_from_the_vacuum_on_a_2x2_mesh_through_Gamma_eV": [-7.33, -0.64]}, "notes_on_the_results": {"doubts": ["With 1 and 2 W a reacted structure lies lower in r²SCAN+rVV10, so the intact ones that the energies use are only metastable."]}, "run_times": ["relaxations with a learned potential, and not DFT, 6 runs (129 to 130 atoms): 1 to 17 s each on one shared H100.", "search for a cluster's structures on the learned potential PET-MAD-S v1.6.0, 2 runs (129 to 130 atoms): 1,026 to 1,361 s each on 8 vCPUs (AMD EPYC).", "search for a cluster's structures on the learned potential PET-OMat-S v1.0.0, 2 runs (129 to 130 atoms): 1,308 to 1,311 s each on 8 vCPUs (AMD EPYC).", "r²SCAN+rVV10 points of a first look at a cluster, in the DFT code, 12 runs (129 to 130 atoms): 286 to 1,540 s each on 8 vCPUs (AMD EPYC 9755, Intel Xeon).", "r²SCAN+rVV10 points of a first look at a cluster (first steps chosen on PET-MAD-S v1.6.0, corrected to them), in the DFT code, 9 runs (129 to 130 atoms): 189 to 480 s each on 8 vCPUs (AMD EPYC, AMD EPYC 9755, Intel Xeon).", "r²SCAN+rVV10 points of a first look at a cluster (first steps chosen on PET-OMat-S v1.0.0, corrected to them), in the DFT code, 11 runs (129 to 130 atoms): 235 to 913 s each on 8 vCPUs (AMD EPYC, AMD EPYC 9755, Intel Xeon).", "r²SCAN+rVV10 points that relax a cluster (first steps chosen on PET-MAD-S v1.6.0, corrected to them), in the DFT code, 6 runs (129 to 130 atoms): 67 to 788 s each on 8 vCPUs (AMD EPYC, AMD EPYC 9755, Intel Xeon).", "r²SCAN+rVV10 points that relax a cluster, in the DFT code, 8 runs (129 to 130 atoms): 193 to 1,571 s each on 8 vCPUs (AMD EPYC, AMD EPYC 9755, Intel Xeon).", "r²SCAN+rVV10 points that relax a cluster, with the search for lower states (first steps chosen on PET-MAD-S v1.6.0, corrected to them), in the DFT code, 3 runs (129 to 130 atoms): 392 to 493 s each on 16 vCPUs (AMD EPYC, AMD EPYC 9755, Intel Xeon 6975P-C).", "r²SCAN+rVV10 points that relax a cluster, with the search for lower states, in the DFT code, 4 runs (129 to 130 atoms): 183 to 342 s each on 16 vCPUs (AMD EPYC).", "search for a cluster's structures at the lone adatom's depth, on the learned potential PET-MAD-S v1.6.0, 2 runs (130 atoms): 165 to 264 s each on 16 vCPUs (AMD EPYC).", "search for a cluster's structures at the lone adatom's depth, on the learned potential PET-OMat-S v1.0.0, 2 runs (130 atoms): 277 to 350 s each on 16 vCPUs (AMD EPYC).", "r²SCAN+rVV10 points of a first look at a cluster (first steps chosen on PET-MAD-S v1.6.0, corrected to them), in the DFT code, 2 runs (130 atoms): 33 to 41 s each on one H100.", "r²SCAN+rVV10 points that relax a cluster (first steps chosen on PET-MAD-S v1.6.0, corrected to them), in the DFT code, 2 runs (130 atoms): 33 to 43 s each on one H100.", "r²SCAN+rVV10 points that relax a cluster, with the search for lower states (first steps chosen on PET-MAD-S v1.6.0, corrected to them), in the DFT code (130 atoms): 70 s on one H100.", "PBEsol points that relax a cluster, with the search for lower states, in the DFT code, 3 runs (129 to 130 atoms): 270 to 1,116 s each on 16 vCPUs (AMD EPYC, Intel Xeon).", "rev-vdW-DF2 points that relax a cluster, with the search for lower states, in the DFT code, 3 runs (129 to 130 atoms): 212 to 2,266 s each on 16 vCPUs (AMD EPYC, Intel Xeon).", "HSE06+D3(BJ) single point of a cluster on its slab, with the search for lower states, in the DFT code, 3 runs (129 to 130 atoms): 1,242 to 2,168 s each on 32 vCPUs (AMD EPYC, AMD EPYC 9755, Intel Xeon).", "r²SCAN+rVV10 single points of a cluster lifted off its slab, with the search for lower states, in the DFT code, 2 runs (2 atoms): 277 to 292 s each on 8 vCPUs (AMD EPYC 9755, Intel Xeon).", "r²SCAN+rVV10 relaxation of a clean slab (128 atoms): 196 s on 16 vCPUs (AMD EPYC 9R45).", "test of whether clusters break a slab's bonds, on the learned potential PET-MAD-S v1.6.0 (132 atoms): 372 s on 4 vCPUs (Intel Xeon).", "test of whether clusters break a slab's bonds, on the learned potential PET-OMat-S v1.0.0 (132 atoms): 418 s on 4 vCPUs (AMD EPYC).", "drawing of a cluster's random starts, 14 runs (129 to 134 atoms): 3 to 4 s each on 4 vCPUs (AMD EPYC, Intel Xeon).", "r²SCAN+rVV10 points that relax a cluster (first steps chosen on PET-OMat-S v1.0.0, corrected to them), in the DFT code (129 atoms): 2,728 s on 8 vCPUs (AMD EPYC 9755).", "PBEsol relaxation of a clean slab, 2 runs (128 atoms): 65 to 355 s each on 16 vCPUs (Intel Xeon).", "rev-vdW-DF2 relaxation of a clean slab, 2 runs (128 atoms): 61 to 260 s each on 16 vCPUs (AMD EPYC 9R45, Intel Xeon 6975P-C).", "r²SCAN+rVV10 single point of a clean slab, with the search for lower states, in the DFT code (128 atoms): 211 s on 16 vCPUs (Intel Xeon).", "r²SCAN+rVV10 states of a free atom in the DFT code (1 atoms): 43 s on 8 vCPUs (AMD EPYC).", "r²SCAN+rVV10 relaxation of a bulk metal in the DFT code (1 atoms): 11 s on 8 vCPUs (AMD EPYC).", "r²SCAN+rVV10 single point of a clean slab, for its band edges, in the DFT code (128 atoms): 27 s on 32 vCPUs (AMD EPYC).", "PBEsol single point of a clean slab, with the search for lower states, in the DFT code (128 atoms): 131 s on 16 vCPUs (Intel Xeon).", "PBEsol states of a free atom in the DFT code (1 atoms): 14 s on 8 vCPUs (AMD EPYC).", "PBEsol relaxation of a bulk metal in the DFT code (1 atoms): 8 s on 8 vCPUs (AMD EPYC).", "rev-vdW-DF2 single point of a clean slab, with the search for lower states, in the DFT code (128 atoms): 150 s on 16 vCPUs (Intel Xeon 6975P-C).", "rev-vdW-DF2 states of a free atom in the DFT code (1 atoms): 27 s on 8 vCPUs (AMD EPYC).", "rev-vdW-DF2 relaxation of a bulk metal in the DFT code (1 atoms): 9 s on 8 vCPUs (AMD EPYC).", "HSE06+D3(BJ) single point of a clean slab, with the search for lower states, in the DFT code (128 atoms): 1,449 s on 32 vCPUs (Intel Xeon).", "HSE06+D3(BJ) states of a free atom in the DFT code (1 atoms): 36 s on 8 vCPUs (AMD EPYC).", "HSE06+D3(BJ) single point of a clean slab, for its band edges, in the DFT code (128 atoms): 167 s on 32 vCPUs (AMD EPYC)."]}